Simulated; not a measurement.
{"subject": "Segregation of V to the Σ11 (113)[1-10] symmetric tilt boundary of Rh (fcc)", "series": ["Guests at the Σ11 (113)[1-10] symmetric tilt boundary of Rh (fcc), in which the guest changes", "V at the grain boundaries of Rh (fcc), in which the boundary changes", "V at the Σ11 (113)[1-10] symmetric tilt boundary of fcc metals, in which the host changes"], "method": "Plane-wave PAW r²SCAN, at a cutoff of 450 eV, with no spin–orbit coupling, zero-point energy or entropy. The periodic cell has 168 sites and one guest for every 0.84 nm² of the boundary, 8.9 Å from its images. Its size is fixed, and its second boundary, whose atoms are held, is 13.9 Å away. The learned potential PET-MAD proposed forms at the boundary from 19 starts. r²SCAN relaxed 4 of those forms, mostly the likeliest to be lowest. The perfect crystal, in a cell of 108 sites, was searched likewise. The starts had the guest both on sites and in holes, and an atom that it replaces goes to the perfect crystal. A guest beside a vacancy wasn't tried, and a large one may lie lower there. Relaxations ran to 0.015 eV/Å, looser than the program's default, on 5 k-points with a Gaussian smearing of 0.25 eV. Each energy is a single point on 24 k-points, at a smearing of 0.15 eV, with a search for lower electronic states, extrapolated to no smearing. In those the program solves a few k-points and interpolates to the rest, which isn't its default, and the search's trials take a coarser mesh. The other cells' meshes are about as dense. The other methods are such single points on r²SCAN's lowest structures, scaled to their own volume of Rh: PBEsol (360 eV, lengths × 0.9943) and RPBE (360 eV, lengths × 1.0142). Neighbours are an element's atoms up to 1.25 times as far as its nearest. A segregation energy is a form's energy less that of the guest's lowest form in the perfect crystal, so a negative one means that the boundary binds it. Whether the guest would dissolve or precipitate isn't tested.", "known_errors": "In our tests on 14 cases in metals, twice the area moved the lowest segregation energy by 0.04 eV on average (6% of the mean size, and at most 0.20 eV), and the change in the work of separation by 0.05 eV on average (5% of the mean size, and at most 0.39 eV). Harder searches on other potentials found a form over 0.05 eV lower, in the bulk or at the boundary, in none of 40 random cases, and on the faces in 1 of 40.", "lab_check": "This sort missed its lab check, of segregation energies in metals. Differences between guests' enthalpies in one metal were off by 0.43 eV, or 139% of their measured size. The median of three of our higher-energy boundaries stood for a polycrystal. Ours is the lowest site's energy at 0 K, while a measurement is made hot, and averages over many sites.", "clean_boundary": {"method": "r²SCAN", "crystal": "fcc", "sigma": 11, "disorientation_deg": 50.48, "energy_J_m2": 0.515, "excess_volume_A": 0.12, "work_of_separation_J_m2": 4.86, "roomiest_hole_radius_A": 2.05, "roomiest_hole_radius_in_the_bulk_A": 1.9, "repeat_in_coincidence_cells": 1, "found_by": "A search of 3,020 trials on interatomic potentials, ranked by the learned PET-MAD, varied the grains' slide, the boundary's number of atoms and its repeat, at the crystal's composition. r²SCAN relaxed the lowest candidates, and this is the lowest of those that ended soundly, or the simplest that ties with it."}, "in_the_perfect_crystal": [{"form": "in place of Rh", "r²SCAN": {"site_without_the_guest": {"neighbours": "12 Rh at a mean 2.69 Å", "Voronoi_volume_A3": 13.7}, "guest_to_neighbours_A": {"Rh": [2.65, 2.65, 2.65, 2.65, 2.65, 2.65, 2.65, 2.65, 2.65, 2.65, 2.65, 2.65]}, "guest_Voronoi_volume_A3": 13.2, "largest_move_of_the_host_A": 0.03, "guest_Bader_charge_e": 1.3}}], "at_the_boundary": [{"form": "in place of Rh, 1.3 Å from the plane", "such_places_per_nm2": 16.7, "r²SCAN": {"site_without_the_guest": {"neighbours": "11 Rh at a mean 2.67 Å", "Voronoi_volume_A3": 14.1}, "guest_to_neighbours_A": {"Rh": [2.44, 2.6, 2.61, 2.61, 2.61, 2.61, 2.66, 2.66, 2.72, 2.73, 2.74]}, "guest_Voronoi_volume_A3": 13.4, "largest_move_of_the_host_A": 0.11, "guest_Bader_charge_e": 1.29, "segregation_energy_eV": -0.04}}, {"form": "in place of Rh, 3.5 Å from the plane (the tightest site)", "such_places_per_nm2": 16.7, "r²SCAN": {"site_without_the_guest": {"neighbours": "12 Rh at a mean 2.68 Å", "Voronoi_volume_A3": 13.6}, "guest_to_neighbours_A": {"Rh": [2.61, 2.61, 2.65, 2.65, 2.65, 2.65, 2.66, 2.66, 2.66, 2.66, 2.66, 2.67]}, "guest_Voronoi_volume_A3": 13.1, "largest_move_of_the_host_A": 0.05, "guest_Bader_charge_e": 1.3, "segregation_energy_eV": 0.01}}, {"form": "in place of Rh, 2.3 Å from the plane", "such_places_per_nm2": 16.7, "r²SCAN": {"site_without_the_guest": {"neighbours": "12 Rh at a mean 2.69 Å", "Voronoi_volume_A3": 13.8}, "guest_to_neighbours_A": {"Rh": [2.59, 2.59, 2.59, 2.65, 2.65, 2.66, 2.66, 2.69, 2.69, 2.7, 2.71, 2.71]}, "guest_Voronoi_volume_A3": 13.2, "largest_move_of_the_host_A": 0.05, "guest_Bader_charge_e": 1.29, "segregation_energy_eV": 0.02}}, {"form": "in place of Rh, on the plane (the roomiest site)", "such_places_per_nm2": 8.35, "r²SCAN": {"site_without_the_guest": {"neighbours": "12 Rh at a mean 2.73 Å", "Voronoi_volume_A3": 14.5}, "guest_to_neighbours_A": {"Rh": [2.65, 2.65, 2.68, 2.68, 2.68, 2.68, 2.71, 2.71, 2.72, 2.72, 2.72, 2.72]}, "guest_Voronoi_volume_A3": 14.0, "largest_move_of_the_host_A": 0.04, "guest_Bader_charge_e": 1.29, "segregation_energy_eV": 0.21}}], "lowest_form": {"segregation_energy_eV": {"r²SCAN": -0.04, "PBEsol": -0.04, "RPBE": -0.04}, "agreement": "In r²SCAN, PBEsol and RPBE the value is within 0.05 eV of zero."}, "cohesion": {"method": "The cell is parted at the weakest cut that was found for the clean boundary (others may be as weak) by 13 Å of vacuum, with a dipole correction, and relaxed. The change in the work of separation is the guest's energy on the faces less that in its lowest form at the boundary (Rice and Wang's measure), so a positive one strengthens it and a negative one embrittles it. This is ideal brittle parting, with no plasticity, and it matters only as far as the guest gathers there. r²SCAN relaxed 2 of the potential's forms on the faces.", "lab_check": "This sort passed its lab check, of the sign of a guest's effect on cohesion in metals. Most of those measurements are loose, and the size of the change is unchecked.", "with_the_guest_in_its_lowest_form_on_or_just_under_either_face": {"form": "in place of Rh, 2.1 Å beneath the outermost plane of a face", "r²SCAN": {"site_without_the_guest": {"neighbours": "12 Rh at a mean 2.67 Å", "Voronoi_volume_A3": 13.5}, "guest_to_neighbours_A": {"Rh": [2.5, 2.5, 2.65, 2.65, 2.65, 2.65, 2.66, 2.66, 2.66, 2.68, 2.69, 2.69]}, "guest_Voronoi_volume_A3": 12.9, "largest_move_of_the_host_A": 0.06, "guest_Bader_charge_e": 1.31, "change_in_work_function_eV": -0.03, "segregation_energy_eV": -0.12}, "change_in_work_of_separation_eV_per_guest": {"r²SCAN": -0.07, "PBEsol": -0.08, "RPBE": -0.08}, "at_this_coverage": {"r²SCAN": {"J_m2": -0.01, "percent_of_the_clean_work": -0.3}}, "agreement": "The methods agree on the sign. In r²SCAN, PBEsol and RPBE it lowers the work of separation of the boundary. They span 0.01 eV, or 12% of the largest."}, "with_the_guest_left_where_that_cut_finds_it": {"form": "in place of Rh, 1.0 Å beneath the outermost plane of a face", "r²SCAN": {"site_without_the_guest": {"neighbours": "10 Rh at a mean 2.68 Å"}, "guest_to_neighbours_A": {"Rh": [2.46, 2.52, 2.53, 2.65, 2.65, 2.65, 2.65, 2.68, 2.68, 2.71]}, "guest_Voronoi_volume_A3": 15.5, "largest_move_of_the_host_A": 0.24, "guest_Bader_charge_e": 1.27, "change_in_work_function_eV": -0.05, "segregation_energy_eV": 0.16}, "change_in_work_of_separation_eV_per_guest": {"r²SCAN": 0.2, "PBEsol": 0.2, "RPBE": 0.19}, "at_this_coverage": {"r²SCAN": {"J_m2": 0.04, "percent_of_the_clean_work": 0.8}}, "agreement": "The methods agree on the sign. In r²SCAN, PBEsol and RPBE it raises the work of this parting, which isn't the easiest. They span 0.01 eV, or 5% of the largest."}}, "structure": {"about": "The lowest form at the boundary, relaxed in r²SCAN, in Å, from the guest outwards. The boundary is normal to z.", "cell": [[9.406, 4.457, 0.0], [0.0, 8.913, 0.0], [0.0, 0.0, 27.75]], "atoms": "V 0.00 0.00 0.00; Rh 0.00 0.04 2.44; Rh -1.32 -0.41 -2.21; Rh 0.00 -2.40 -1.02; Rh 1.32 -0.41 -2.21; Rh 1.32 1.99 -1.03; Rh -1.32 1.99 -1.03; Rh 2.66 -0.01 0.01; Rh -2.66 -0.01 0.01; Rh 1.36 -2.00 1.25; Rh -1.36 -2.01 1.25; Rh 0.00 2.43 1.26; Rh 2.69 0.01 2.53; Rh -2.69 0.01 2.53; Rh 0.00 1.62 -3.37; Rh -2.68 -2.43 -1.06; Rh 2.68 -2.43 -1.06; Rh 2.69 2.43 1.27; Rh -2.69 2.43 1.27; Rh 0.00 -2.41 3.57; Rh -1.34 2.02 3.59; Rh 1.34 2.02 3.59; Rh 0.00 -0.81 -4.51; Rh -2.68 1.62 -3.37; Rh -1.34 -2.83 -3.37; Rh 1.34 -2.83 -3.37; Rh 2.68 1.62 -3.37; Rh 0.00 4.02 -2.24; Rh -4.02 -0.41 -2.23; Rh 4.02 -0.41 -2.23; Rh -4.02 2.02 -1.05; Rh 4.02 2.02 -1.05; Rh -1.34 -4.45 0.00; Rh 1.34 4.46 0.00; Rh 4.03 -2.02 1.26; Rh -4.04 -2.02 1.27; Rh 1.34 -0.41 4.77; Rh -1.34 -0.41 4.77; Rh -2.68 -2.42 3.59; Rh 2.68 -2.42 3.59; Rh -1.34 -4.45 2.54; Rh 1.34 4.47 2.54; Rh -2.70 -0.81 -4.54; Rh 2.70 -0.81 -4.54; Rh 2.69 4.06 -2.25; Rh -4.03 2.03 3.59; Rh 4.03 2.03 3.59; Rh -1.34 1.21 -5.66; Rh 1.34 1.21 -5.66; Rh -1.34 3.64 -4.52; Rh 1.35 3.64 -4.52; Rh -4.03 -2.83 -3.37; Rh -2.69 -4.85 -2.25; Rh -4.01 -4.45 0.00; Rh 4.01 4.46 0.00; Rh 0.00 1.62 5.91; Rh 0.00 4.05 4.77; Rh 4.03 -0.41 4.77; Rh -4.03 -0.41 4.77; Rh -4.03 -4.45 2.53; Rh 0.00 -3.24 -5.66; Rh 4.02 4.47 2.53; Rh -1.34 -2.83 5.91; Rh 1.34 -2.83 5.91; Rh -2.69 1.62 5.91; Rh 2.69 1.62 5.91; Rh 2.69 4.05 4.77; Rh 1.34 -1.22 -6.81; Rh -1.34 -1.22 -6.81; Rh -4.03 1.21 -5.67; Rh 4.03 1.21 -5.67; Rh -2.68 -3.24 -5.67; Rh 4.03 3.64 -4.52; Rh 0.00 -0.81 7.05; Rh -2.69 -4.87 4.77; Rh 0.00 3.24 -6.81; Rh -2.69 -0.81 7.05; Rh 2.69 -0.81 7.05; Rh -4.03 -2.83 5.91; Rh 0.00 0.80 -7.96; Rh 2.69 3.24 -6.81; Rh -4.03 -1.22 -6.82; Rh 4.03 -1.22 -6.82; Rh -4.03 -5.27 -4.52; Rh 4.03 6.08 -3.37; Rh -1.34 3.65 7.06; Rh 1.35 3.65 7.06; Rh -1.34 1.22 8.20; Rh 1.34 1.21 8.20; Rh -2.69 0.81 -7.96; Rh 2.69 0.81 -7.96; Rh 2.69 5.67 -5.67; Rh 0.00 -3.24 8.20; Rh -1.34 -3.65 -7.96; Rh 1.34 -3.65 -7.96; Rh 4.03 3.65 7.06; Rh -4.03 1.22 8.20; Rh -2.69 -3.24 8.20; Rh 4.03 1.22 8.20; Rh 0.00 -1.62 -9.10; Rh -2.69 -5.68 -6.81; Rh 4.03 6.08 5.91; Rh -1.34 -1.22 9.35; Rh 1.34 -1.22 9.35; Rh -1.34 2.84 -9.10; Rh -2.69 -1.62 -9.10; Rh 1.35 2.84 -9.10; Rh 2.69 -1.62 -9.10; Rh -4.03 -3.65 -7.96; Rh -4.03 -5.27 7.06; Rh 0.00 3.24 9.35; Rh 4.03 -1.22 9.35; Rh -4.03 -1.22 9.35; Rh 2.69 3.24 9.35; Rh 2.69 5.67 8.20; Rh 4.04 2.84 -9.10; Rh 4.03 5.26 -7.96; Rh -1.34 0.40 -10.28; Rh 1.34 0.40 -10.28; Rh 0.00 0.81 10.50; Rh -2.69 0.81 10.49; Rh 2.69 0.81 10.49; Rh -4.03 0.40 -10.28; Rh 0.00 -4.05 -10.28; Rh 4.03 0.40 -10.28; Rh -1.34 -3.65 10.49; Rh 1.34 -3.65 10.49; Rh -2.69 -5.67 9.35; Rh -2.69 -4.06 -10.28; Rh 0.00 2.42 -11.34; Rh -1.34 -2.04 -11.34; Rh 1.35 -2.04 -11.34; Rh -4.03 -6.07 -9.10; Rh 2.69 4.86 -10.28; Rh 0.00 -1.62 11.64; Rh -4.03 -3.65 10.49; Rh -2.69 2.42 -11.34; Rh 2.69 2.42 -11.34; Rh -2.69 -1.62 11.63; Rh 2.69 -1.62 11.63; Rh 1.34 2.84 11.64; Rh -1.34 2.84 11.64; Rh -4.03 -2.04 -11.34; Rh 4.03 -2.04 -11.34; Rh 4.03 5.26 10.49; Rh 0.00 -0.01 -12.61; Rh 4.03 2.84 11.64; Rh -2.69 -0.01 -12.61; Rh 2.69 -0.01 -12.61; Rh -1.34 0.40 12.82; Rh 1.34 0.40 12.82; Rh 1.35 4.45 -12.61; Rh -4.03 0.40 12.82; Rh -1.34 -4.46 -12.61; Rh 4.03 0.40 12.82; Rh 0.00 -4.05 12.82; Rh -2.69 -4.05 12.82; Rh -4.03 -6.07 11.64; Rh 4.03 4.45 -12.61; Rh 2.69 4.86 12.82; Rh -4.03 -4.46 -12.61; Rh 0.00 2.42 -13.87; Rh -1.34 -2.04 -13.87; Rh 1.35 -2.04 -13.87; Rh -2.69 2.42 -13.87; Rh 2.69 2.42 -13.87; Rh -4.03 -2.04 -13.87; Rh 4.03 -2.04 -13.87"}, "run_times": ["relaxations with the learned potential PET-MAD, which propose the guest's sites, 3 runs (108 to 168 atoms): 117 to 191 s each on 16 vCPUs (AMD EPYC, Intel Xeon).", "r²SCAN relaxation, 3 runs (108 atoms): 100 to 435 s each on 8 vCPUs (AMD EPYC, Intel Xeon).", "r²SCAN relaxation, in which at least one calculation stopped for want of memory: 758 s on 8 vCPUs (AMD EPYC).", "r²SCAN relaxation, 7 runs (109 to 168 atoms): 383 to 938 s each on 16 vCPUs (AMD EPYC, AMD EPYC 9755, Intel Xeon).", "r²SCAN single point, with a search for lower electronic states, in the DFT code, 2 runs (108 to 168 atoms): 33 to 257 s each on one H200.", "r²SCAN single point, with a search for lower electronic states, in the DFT code (108 atoms): 405 s on 16 vCPUs (Intel Xeon).", "PBEsol stresses of the perfect crystal, for its lattice, in the DFT code (1 atoms): 6 s on 16 vCPUs (AMD EPYC).", "PBEsol single point, with a search for lower electronic states, in the DFT code, 2 runs (108 atoms): 144 to 341 s each on 8 vCPUs (AMD EPYC, AMD EPYC 9755).", "RPBE stresses of the perfect crystal, for its lattice, in the DFT code (1 atoms): 5 s on 16 vCPUs (AMD EPYC).", "RPBE single point, with a search for lower electronic states, in the DFT code, 2 runs (108 atoms): 247 to 412 s each on 8 vCPUs (AMD EPYC, AMD EPYC 9755).", "r²SCAN relaxation, 2 runs (168 atoms): 15 to 20 s each on one H200.", "r²SCAN single point, with a search for lower electronic states, in the DFT code, 7 runs (168 atoms): 52 to 653 s each on one H100.", "PBEsol single point, with a search for lower electronic states, in the DFT code, 4 runs (168 atoms): 33 to 51 s each on one H100.", "RPBE single point, with a search for lower electronic states, in the DFT code, 5 runs (168 atoms): 40 to 52 s each on one H100.", "r²SCAN relaxation, 2 runs (168 atoms): 41 to 63 s each on one H100.", "PBEsol single point, with a search for lower electronic states, in the DFT code (168 atoms): 37 s on one H200."]}